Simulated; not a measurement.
{"formula": "La5GaTe8", "space_group": "I-4", "property": "band gap", "method": {"name": "HSE06, without phonons or spin–orbit coupling, but for the values that name the coupling", "program": "dft", "known_error": "In our tests on 150 semiconductors to which it gave 1 to 4 eV, HSE06 missed the measured gap by 0.3 eV on average, and was up to about 1 eV too narrow in ionic ones."}, "notes": ["The change that spin–orbit coupling makes to the gap is from HSE06 made self-consistent with it.", "Coordinates of k are in the reciprocal axes of the conventional cell."], "values": {"band_gap_eV": 1.41, "gap_type": "indirect", "valence_top_at": "zone-boundary point k = (0.5, 0.5, 0.5)", "conduction_bottom_at": "Γ", "least_direct_gap_eV": 1.77, "least_direct_gap_at": "Γ", "band_gap_with_spin_orbit_eV": 1.38, "least_direct_gap_with_spin_orbit_eV": 1.49}, "structure": {"cell": {"a": 9.654, "c": 9.678}, "sites": [["La", "2a", 0, 0, 0], ["La", "8g", 0.128, 0.2475, 0.6217], ["Ga", "2c", 0, 0.5, 0.25], ["Te", "8g", 0.0749, 0.1751, 0.2967], ["Te", "8g", 0.0757, 0.3232, 0.9432]], "relaxed_in": "r²SCAN+rVV10", "starting_structure": "a guess, made by putting other elements into another crystal's structure, and relaxing or resizing it with learned potentials"}, "ground_state": {"method": "r²SCAN+rVV10", "program": "dft", "energy_above_hull_meV_per_atom": 31, "band_gap_eV": 1.16, "band_gap_with_spin_orbit_eV": 1.13, "magnetic_order": "none"}, "run_times": {"this_property": ["HSE06 single point with band energies, 2 runs (14 atoms): 14 s (2×2×2 k-mesh, bands at 1 k-point) and 54 s (32 k-points, bands at 2 k-points) on 16 vCPUs (AMD EPYC).", "HSE06+SOC single point with band energies (14 atoms, 2×2×2 k-mesh, bands at 1 k-point): 54 s on 32 vCPUs (AMD EPYC).", "Together these used 47 vCPU-minutes."]}}